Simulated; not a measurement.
{"formula": "Ba5Sb2P", "space_group": "Pnma", "property": "Bader charges", "method": {"name": "r²SCAN+rVV10, with Bader's analysis of the density", "program": "our DFT code", "known_error": "In our tests on over 100 crystals, our DFT code's and VASP's mean charges of an element differed by 0.01 e in the median, and by about 0.3 e at most, in perchlorates, where our DFT code's match a calculation with all the electrons."}, "notes": ["Sites are numbered by element in the order of the structure's list, and are given only where an element's atoms differ by 0.05 e or more.", "A Bader charge is not an oxidation state: in a salt it's usually smaller, and in an alloy it also counts how the atoms share the space.", "Our own script averages the atoms' charges, and gives any maximum of the density on a bond between two like atoms of a non-metal or metalloid to those atoms.", "The values leave out spin–orbit coupling.", "The remaining notes are on the crystal's structure and ground state.", "r²SCAN+rVV10 can choose the wrong magnetic order, or give one to a crystal that really has none."], "caution": "The crystal's structure or ground state is in some doubt; see the notes after the results.", "structure": {"cell": {"a": 13.687, "b": 10.305, "c": 9.032}, "sites": [["Ba", "4c", 0.0007, 0.25, 0.0484], ["Ba", "4c", 0.1992, 0.25, 0.6421], ["Ba", "4c", 0.2883, 0.25, 0.1661], ["Ba", "8d", 0.0748, 0.5316, 0.3146], ["Sb", "8d", 0.1721, 0.0078, 0.9332], ["P", "4c", 0.0106, 0.25, 0.4304]], "relaxed_in": "r²SCAN+rVV10", "starting_structure": "a guess, made by putting other elements into another crystal's structure, and relaxing or resizing it with learned potentials"}, "values": {"mean_charges_e": {"Ba": 1.14, "Sb": -1.9, "P": -1.92}, "charges_of_unlike_sites_e": {"Ba1": 0.97, "Ba2": 1.21, "Ba3": 1.25, "Ba4": 1.14}, "mean_basin_volumes_Å3": {"Ba": 32.7, "Sb": 56.0, "P": 42.7}}, "ground_state": {"method": "r²SCAN+rVV10", "program": "our DFT code", "energy_above_hull_meV_per_atom": 0, "magnetic_order": "ferromagnetic", "kind_of_order_is_decided_in_this_method": false}, "notes_on_the_results": {"notes": ["The remaining notes are on the crystal's structure and ground state.", "Learned potentials relaxed some other structures of this formula and put them higher, and DFT didn't calculate them, so one may still be lower.", "The magnetic order is undecided, since a rougher run with opposed spins, which are slight within the atomic spheres, ended near or below parallel spins and wasn't followed up.", "The ground state's band edges weren't searched for again with spin–orbit coupling, so its gap with that may be too wide.", "In r²SCAN+rVV10, a gap as narrow as this crystal's is often half the real one, or less."]}, "run_times": {"this_property": ["Our DFT code, r²SCAN+rVV10 single point with Bader charges (32 atoms, 36 k-points, spin-polarised): 2.3 min on 16 vCPUs (Intel Xeon)."]}}